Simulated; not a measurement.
{"material": "P-4m2 AlInAs₂(112) [zincblende (110)] on P6₃/mmc WSe₂(0001)", "family": "junctions of semiconductors and insulators", "design": {"substrate": "WSe2", "film": "AlInAs2", "fit": 1}, "method": "One abrupt interface between two stoichiometric slabs in vacuum, at 0 K, with the film strained to the substrate. Indices are on the axes of each space group's standard setting. Each crystal was relaxed beforehand in r²SCAN+rVV10 in VASP. The learned potential PET-MAD ranked its faces and endings, and with D3 chose the arrangement, and but for magnetic metals and some other magnets set the film's thinning and inner displacements and each slab's far face, which DFT holds as they are. r²SCAN+rVV10 in our DFT code (PAW, 480 eV, dipole correction) relaxed up to 6 Å on each side of the interface, and the same atoms of each slab alone, for up to three pairs of endings. The values are those of the pair with the highest work of separation less the cost of its two cuts, which is the potential's less what the bare slabs gain in DFT. Band edges are those of the unstrained bulk crystals in HSE06, plus any spin–orbit shift from r²SCAN in VASP, lined up by the atoms' potentials in each slab's middle, and followed to the interface along any field there.", "check_against_measurements": {"summary": "The valence offsets were compared with published measurements on 103 pairs, whatever face was measured, and the conduction offsets on 40, many of them derived from measured gaps. They were 0.91 and 0.93 eV off (root mean square). Half of the valence offsets were within 0.38 eV, but 19 missed by over 1 eV, and the worst by 3.9 eV. Sorted afterwards, those with a face that is said to be made neutral by a partly filled plane, or with a warning of a field, did no better than predicting no change, and those with a gap of over 6 eV were about 1.2 eV off. The work and the dipole are unchecked. About a fifth of the library was added after this comparison: most of its magnets, ordered alloys and semimetals, every crystal of over 24 atoms, and those with Pr, Nd or a noble gas.", "properties": {"valence offset": {"bar": "missed, with a mean error in a change of 0.92 eV, against a bar of 0.35 and 1.76 for predicting no change", "least_change_taken_as_resolved": "0.95 eV"}, "conduction offset": {"bar": "missed, with a mean error in a change of 0.70 eV, against a bar of 0.35 and 1.42 for predicting no change", "least_change_taken_as_resolved": "0.95 eV"}}}, "warnings": ["AlInAs₂ is a small ordered cell, which stands for a crystal whose mixed atoms are usually disordered. Its gap and band edges may differ from a random one's by a few tenths of an eV.", "Nothing tests how far the two crystals would react in time, or whether this interface could be grown. Other faces, endings or oxygen contents can give very different values."], "caution": "Some of these results are doubtful; see the notes after them.", "substrate": {"formula": "WSe2", "space_group": "P6_3/mmc", "lattice_lengths_A": [3.299, 3.299, 13.083], "face": "(0001)", "cells_in_the_ending": 1, "outer_planes_before_relaxing": "Se, W at 1.7 Å", "on_the_relaxed_bare_face": "each element's outermost atom lies at a depth of 0.0 Å for Se and 1.7 Å for W", "hse06_gap_eV": 1.42, "r2scan_rvv10_gap_without_spin_orbit_coupling_eV": 1.12, "spin_orbit_coupling_included": true, "bare_ionisation_energy_eV": 5.12, "bare_electron_affinity_eV": 3.7}, "film": {"formula": "AlInAs2", "space_group": "P-4m2", "lattice_lengths_A": [4.14, 4.14, 5.898], "face": "(112)", "cells_in_the_ending": 1, "outer_planes_before_relaxing": "AlInAs₂, AlInAs₂ at 2.2 Å", "on_the_relaxed_bare_face": "each element's outermost atom lies at a depth of 0.0 Å for As, 0.8 Å for In and 0.8 Å for Al", "note": "The lattice lengths are the unstrained crystal's, and the bare levels the strained film's.", "hse06_gap_eV": 1.4, "r2scan_rvv10_gap_without_spin_orbit_coupling_eV": 1.22, "spin_orbit_coupling_included": true, "bare_ionisation_energy_eV": 5.29, "bare_electron_affinity_eV": 3.89}, "fit": "2 cells of AlInAs₂(112) on 10 of WSe₂(0001), with [1-10] along [1-100], in 94.3 Å² and 208 atoms; the film is strained by −0.8% and −2.4% in the plane and +1.4% along its normal", "values": {"valence_offset_eV": -0.12, "conduction_offset_eV": -0.14, "work_of_separation_J_per_m2": 0.25, "shortest_distance_across_A": 3.42, "interface_dipole_eV": 0.05, "alignment": "between types I and II, as the two valence edges are nearly level"}, "standard_errors": {}, "definitions": {"valence_offset_eV": "The film's valence edge less the substrate's.", "conduction_offset_eV": "The film's conduction edge less the substrate's.", "work_of_separation_J_per_m2": "The energy to part the interface into two relaxed slabs, with the film still strained.", "shortest_distance_across_A": "The shortest distance between an atom of the substrate and one of the film.", "interface_dipole_eV": "How far joining raises the film's levels against the substrate's, from where a common vacuum level puts them."}, "search": ["the learned potential PET-MAD, with D3's dispersion, relaxed 32 placings, and has a work of separation of 0.28 J/m² for this one", "WSe₂ ends, before relaxing and in one cell of its face, in Se, W at 1.7 Å", "AlInAs₂ ends, before relaxing and in one cell of its face, in AlInAs₂, AlInAs₂ at 2.2 Å", "AlInAs₂'s indices are on its ordered cell's axes, and its (112) is the (110) face of its parent zincblende"], "other_endings": [], "bonding": "shortest distance across 3.42 Å (As–Se, the film's atom first); contacts within 1.17 times their covalent radii and 0.7 Å of both atoms' shortest: none", "structure": {"cell_A": [[0.0, 5.715, 0.0], [-16.497, 0.0, 0.0], [0.0, 0.0, 61.44]], "symbols": "Se W Se Se W Se Se W Se Se W Se Se W Se Se W Se Se W Se Se W Se Se W Se Se W Se Se W Se Se W Se Se W Se Se W Se Se W Se Se W Se Se W Se Se W Se Se W Se Se W Se Se W Se Se W Se Se W Se Se W Se Se W Se Se W Se Se W Se Se W Se Se W Se Se W Se Se W Se Se W Se Se W Se Se W Se Se W Se Se W Se Se W Se Se W Se Se W Se Se W Se As In Al As As In Al As As In Al As As In Al As As In Al As As In Al As As In Al As As In Al As As In Al As As In Al As As In Al As As In Al As As In Al As As In Al As As In Al As As In Al As As In Al As As In Al As As In Al As As In Al As As In Al As As In Al As", "substrate_atoms": 120, "positions_from_the_learned_potential_A": [[-11.54, 0.95, 6.79], [-13.19, 1.9, 8.45], [-11.54, 0.95, 10.11], [-13.2, 1.9, 13.43], [-11.55, 0.95, 15.1], [-13.2, 1.9, 16.76], [-11.55, 0.95, 19.97], [-13.2, 1.9, 21.64], [-11.55, 0.95, 23.3], [-13.2, 5.71, 26.5], [-11.56, 4.76, 28.16], [-13.2, 0.0, 29.83], [-13.19, 3.8, 6.79], [-14.84, 4.76, 8.45], [-13.19, 3.8, 10.11], [-14.85, 4.76, 13.43], [-13.2, 3.81, 15.1], [-14.85, 4.76, 16.76], [-13.2, 3.81, 19.97], [-14.85, 4.76, 21.64], [-13.2, 3.81, 23.3], [-14.85, 2.85, 26.5], [-13.2, 1.9, 28.16], [-14.87, 2.84, 29.82], [-8.24, 0.95, 6.79], [-9.89, 1.9, 8.45], [-8.24, 0.95, 10.11], [-9.9, 1.9, 13.43], [-8.25, 0.95, 15.1], [-9.9, 1.9, 16.76], [-8.25, 0.95, 19.97], [-9.9, 1.9, 21.64], [-8.25, 0.95, 23.3], [-9.9, 5.71, 26.5], [-8.25, 4.76, 28.16], [-9.9, 0.01, 29.81], [-9.89, 3.8, 6.79], [-11.54, 4.76, 8.45], [-9.89, 3.8, 10.11], [-11.55, 4.76, 13.43], [-9.9, 3.81, 15.1], [-11.55, 4.76, 16.76], [-9.9, 3.81, 19.97], [-11.55, 4.76, 21.64], [-9.9, 3.81, 23.3], [-11.56, 2.86, 26.5], [-9.9, 1.91, 28.16], [-11.56, 2.86, 29.83], [-4.94, 0.95, 6.79], [-6.59, 1.9, 8.45], [-4.95, 0.95, 10.11], [-6.6, 1.9, 13.43], [-4.95, 0.95, 15.1], [-6.6, 1.9, 16.76], [-4.95, 0.95, 19.97], [-6.6, 1.9, 21.64], [-4.95, 0.95, 23.3], [-6.6, 5.71, 26.5], [-4.96, 4.75, 28.16], [-6.61, 5.71, 29.83], [-6.59, 3.8, 6.79], [-8.24, 4.76, 8.45], [-6.59, 3.8, 10.11], [-8.25, 4.76, 13.43], [-6.6, 3.81, 15.1], [-8.25, 4.76, 16.76], [-6.6, 3.81, 19.97], [-8.25, 4.76, 21.64], [-6.6, 3.81, 23.3], [-8.25, 2.86, 26.5], [-6.6, 1.9, 28.16], [-8.25, 2.85, 29.83], [-1.64, 0.95, 6.79], [-3.3, 1.9, 8.45], [-1.65, 0.95, 10.11], [-3.3, 1.9, 13.43], [-1.65, 0.95, 15.1], [-3.3, 1.9, 16.76], [-1.65, 0.95, 19.97], [-3.3, 1.9, 21.64], [-1.65, 0.95, 23.3], [-3.31, 5.7, 26.49], [-1.66, 4.75, 28.16], [-3.31, 5.71, 29.83], [-3.29, 3.8, 6.79], [-4.95, 4.76, 8.45], [-3.3, 3.8, 10.11], [-4.95, 4.76, 13.43], [-3.3, 3.81, 15.1], [-4.95, 4.76, 16.76], [-3.3, 3.81, 19.97], [-4.95, 4.76, 21.64], [-3.3, 3.81, 23.3], [-4.96, 2.85, 26.5], [-3.31, 1.89, 28.15], [-4.95, 2.84, 29.82], [-14.84, 0.95, 6.79], [-16.49, 1.9, 8.45], [-14.84, 0.95, 10.11], [-0.0, 1.9, 13.43], [-14.85, 0.95, 15.1], [-0.0, 1.9, 16.76], [-14.85, 0.95, 19.97], [-0.0, 1.9, 21.64], [-14.85, 0.95, 23.3], [-0.01, 5.7, 26.5], [-14.85, 4.75, 28.16], [-0.0, 5.71, 29.82], [-16.49, 3.8, 6.79], [-1.65, 4.76, 8.45], [-16.49, 3.8, 10.11], [-1.65, 4.76, 13.43], [-0.0, 3.81, 15.1], [-1.65, 4.76, 16.76], [-0.0, 3.81, 19.97], [-1.65, 4.76, 21.64], [-0.0, 3.81, 23.3], [-1.66, 2.85, 26.49], [-0.01, 1.89, 28.15], [-1.66, 2.83, 29.81], [-1.76, 4.29, 54.65], [-16.06, 5.43, 53.87], [-11.99, 5.4, 53.83], [-13.92, 4.09, 54.46], [-12.04, 1.53, 52.27], [-1.66, 3.02, 52.32], [-14.01, 2.98, 52.27], [-16.0, 1.56, 52.07], [-14.09, 4.38, 50.21], [-11.93, 0.11, 50.07], [-16.07, 0.11, 50.07], [-1.54, 4.35, 50.03], [-16.14, 1.54, 48.08], [-13.98, 3.0, 47.99], [-1.62, 2.98, 47.99], [-11.84, 1.53, 47.9], [-1.69, 4.4, 45.98], [-16.03, 0.14, 45.89], [-11.91, 0.12, 45.88], [-13.89, 4.39, 45.79], [-11.98, 1.54, 43.87], [-1.58, 3.0, 43.78], [-13.96, 2.98, 43.78], [-15.93, 1.53, 43.69], [-14.03, 4.4, 41.76], [-11.88, 0.14, 41.68], [-16.01, 0.12, 41.67], [-1.48, 4.39, 41.58], [-16.08, 1.54, 39.66], [-13.92, 3.0, 39.57], [-1.56, 2.98, 39.56], [-3.53, 1.53, 39.47], [-1.63, 4.37, 37.53], [-15.98, 0.12, 37.49], [-11.84, 0.11, 37.48], [-13.82, 4.39, 37.36], [-11.91, 1.56, 35.47], [-1.53, 3.03, 35.26], [-13.9, 3.0, 35.3], [-15.87, 1.55, 35.3], [-14.0, 4.11, 33.12], [-3.62, 5.45, 33.61], [-15.92, 5.44, 33.73], [-1.39, 4.3, 32.96], [-10.01, 4.29, 54.65], [-7.81, 5.43, 53.87], [-3.74, 5.4, 53.83], [-5.67, 4.09, 54.46], [-3.8, 1.53, 52.27], [-9.9, 3.02, 52.32], [-5.76, 2.98, 52.27], [-7.75, 1.56, 52.07], [-5.84, 4.38, 50.21], [-3.68, 0.11, 50.07], [-7.82, 0.11, 50.07], [-9.79, 4.35, 50.03], [-7.89, 1.54, 48.08], [-5.74, 3.0, 47.99], [-9.87, 2.98, 47.99], [-3.59, 1.53, 47.9], [-9.94, 4.4, 45.98], [-7.78, 0.14, 45.89], [-3.67, 0.12, 45.88], [-5.64, 4.39, 45.79], [-3.73, 1.54, 43.87], [-9.83, 3.0, 43.78], [-5.71, 2.98, 43.78], [-7.68, 1.53, 43.69], [-5.78, 4.4, 41.76], [-3.63, 0.14, 41.68], [-7.76, 0.12, 41.67], [-9.73, 4.39, 41.58], [-7.83, 1.54, 39.66], [-5.67, 3.0, 39.57], [-9.81, 2.98, 39.56], [-11.78, 1.53, 39.47], [-9.87, 4.37, 37.53], [-7.73, 0.12, 37.49], [-3.6, 0.12, 37.47], [-5.57, 4.38, 37.35], [-3.67, 1.55, 35.45], [-9.76, 3.03, 35.26], [-5.65, 2.99, 35.3], [-7.63, 1.54, 35.29], [-5.76, 4.1, 33.11], [-11.86, 5.46, 33.63], [-7.68, 5.43, 33.71], [-9.66, 4.29, 32.93]], "relaxed_positions_A": [[-11.54, 0.95, 6.79], [-13.19, 1.9, 8.45], [-11.54, 0.95, 10.11], [-13.2, 1.9, 13.43], [-11.55, 0.95, 15.1], [-13.2, 1.9, 16.76], [-11.55, 0.95, 19.97], [-13.2, 1.9, 21.64], [-11.55, 0.95, 23.3], [-13.2, 5.71, 26.54], [-11.55, 4.76, 28.2], [-13.2, 0.01, 29.86], [-13.19, 3.8, 6.79], [-14.84, 4.76, 8.45], [-13.19, 3.8, 10.11], [-14.85, 4.76, 13.43], [-13.2, 3.81, 15.1], [-14.85, 4.76, 16.76], [-13.2, 3.81, 19.97], [-14.85, 4.76, 21.64], [-13.2, 3.81, 23.3], [-14.85, 2.85, 26.53], [-13.2, 1.91, 28.2], [-14.86, 2.84, 29.86], [-8.24, 0.95, 6.79], [-9.89, 1.9, 8.45], [-8.24, 0.95, 10.11], [-9.9, 1.9, 13.43], [-8.25, 0.95, 15.1], [-9.9, 1.9, 16.76], [-8.25, 0.95, 19.97], [-9.9, 1.9, 21.64], [-8.25, 0.95, 23.3], [-9.91, 5.72, 26.54], [-8.26, 4.76, 28.2], [-9.9, 0.02, 29.85], [-9.89, 3.8, 6.79], [-11.54, 4.76, 8.45], [-9.89, 3.8, 10.11], [-11.55, 4.76, 13.43], [-9.9, 3.81, 15.1], [-11.55, 4.76, 16.76], [-9.9, 3.81, 19.97], [-11.55, 4.76, 21.64], [-9.9, 3.81, 23.3], [-11.56, 2.86, 26.53], [-9.9, 1.92, 28.19], [-11.56, 2.86, 29.87], [-4.94, 0.95, 6.79], [-6.59, 1.9, 8.45], [-4.95, 0.95, 10.11], [-6.6, 1.9, 13.43], [-4.95, 0.95, 15.1], [-6.6, 1.9, 16.76], [-4.95, 0.95, 19.97], [-6.6, 1.9, 21.64], [-4.95, 0.95, 23.3], [-6.61, 5.71, 26.54], [-4.96, 4.75, 28.2], [-6.61, 5.72, 29.86], [-6.59, 3.8, 6.79], [-8.24, 4.76, 8.45], [-6.59, 3.8, 10.11], [-8.25, 4.76, 13.43], [-6.6, 3.81, 15.1], [-8.25, 4.76, 16.76], [-6.6, 3.81, 19.97], [-8.25, 4.76, 21.64], [-6.6, 3.81, 23.3], [-8.25, 2.86, 26.53], [-6.6, 1.9, 28.19], [-8.25, 2.85, 29.87], [-1.64, 0.95, 6.79], [-3.3, 1.9, 8.45], [-1.65, 0.95, 10.11], [-3.3, 1.9, 13.43], [-1.65, 0.95, 15.1], [-3.3, 1.9, 16.76], [-1.65, 0.95, 19.97], [-3.3, 1.9, 21.64], [-1.65, 0.95, 23.3], [-3.31, 5.69, 26.54], [-1.66, 4.75, 28.2], [-3.31, 5.71, 29.86], [-3.29, 3.8, 6.79], [-4.95, 4.76, 8.45], [-3.3, 3.8, 10.11], [-4.95, 4.76, 13.43], [-3.3, 3.81, 15.1], [-4.95, 4.76, 16.76], [-3.3, 3.81, 19.97], [-4.95, 4.76, 21.64], [-3.3, 3.81, 23.3], [-4.96, 2.85, 26.53], [-3.31, 1.89, 28.18], [-4.95, 2.84, 29.85], [-14.84, 0.95, 6.79], [-16.49, 1.9, 8.45], [-14.84, 0.95, 10.11], [0.0, 1.9, 13.43], [-14.85, 0.95, 15.1], [0.0, 1.9, 16.76], [-14.85, 0.95, 19.97], [0.0, 1.9, 21.64], [-14.85, 0.95, 23.3], [-0.01, 5.7, 26.54], [-14.85, 4.75, 28.2], [-0.0, 5.71, 29.86], [-16.49, 3.8, 6.79], [-1.65, 4.76, 8.45], [-16.49, 3.8, 10.11], [-1.65, 4.76, 13.43], [0.0, 3.81, 15.1], [-1.65, 4.76, 16.76], [0.0, 3.81, 19.97], [-1.65, 4.76, 21.64], [0.0, 3.81, 23.3], [-1.66, 2.85, 26.52], [-0.01, 1.9, 28.18], [-1.66, 2.83, 29.85], [-1.74, 4.29, 54.68], [-16.04, 5.43, 53.9], [-11.97, 5.4, 53.86], [-13.9, 4.09, 54.49], [-12.02, 1.53, 52.29], [-1.64, 3.02, 52.35], [-13.99, 2.99, 52.3], [-15.98, 1.56, 52.09], [-14.07, 4.38, 50.24], [-11.9, 0.11, 50.1], [-16.05, 0.11, 50.1], [-1.52, 4.35, 50.06], [-16.12, 1.55, 48.11], [-13.96, 3.0, 48.02], [-1.6, 2.98, 48.02], [-11.82, 1.54, 47.93], [-1.67, 4.4, 46.01], [-16.01, 0.14, 45.92], [-11.89, 0.13, 45.91], [-13.86, 4.39, 45.82], [-11.96, 1.55, 43.9], [-1.56, 3.0, 43.81], [-13.94, 2.98, 43.8], [-15.91, 1.54, 43.71], [-14.01, 4.4, 41.79], [-11.85, 0.14, 41.7], [-15.99, 0.13, 41.7], [-1.46, 4.39, 41.61], [-16.06, 1.55, 39.69], [-13.9, 3.0, 39.6], [-1.54, 2.98, 39.59], [-3.51, 1.54, 39.5], [-1.63, 4.36, 37.55], [-15.98, 0.12, 37.52], [-11.83, 0.12, 37.51], [-13.82, 4.39, 37.39], [-11.92, 1.55, 35.5], [-1.54, 3.02, 35.27], [-13.89, 3.0, 35.34], [-15.87, 1.56, 35.33], [-14.0, 4.1, 33.14], [-3.63, 5.45, 33.62], [-15.92, 5.43, 33.78], [-1.4, 4.31, 32.98], [-9.98, 4.29, 54.68], [-7.79, 5.43, 53.9], [-3.72, 5.4, 53.86], [-5.65, 4.09, 54.49], [-3.77, 1.53, 52.29], [-9.88, 3.02, 52.35], [-5.74, 2.99, 52.3], [-7.73, 1.56, 52.09], [-5.82, 4.38, 50.24], [-3.66, 0.11, 50.1], [-7.8, 0.11, 50.1], [-9.76, 4.35, 50.06], [-7.87, 1.55, 48.11], [-5.71, 3.0, 48.02], [-9.85, 2.98, 48.02], [-3.57, 1.54, 47.93], [-9.91, 4.4, 46.01], [-7.76, 0.14, 45.92], [-3.64, 0.13, 45.91], [-5.62, 4.39, 45.82], [-3.71, 1.55, 43.9], [-9.81, 3.0, 43.81], [-5.69, 2.98, 43.8], [-7.66, 1.54, 43.71], [-5.76, 4.4, 41.79], [-3.61, 0.14, 41.7], [-7.74, 0.13, 41.7], [-9.71, 4.39, 41.61], [-7.81, 1.55, 39.69], [-5.65, 3.0, 39.6], [-9.78, 2.98, 39.59], [-11.76, 1.54, 39.5], [-9.87, 4.36, 37.55], [-7.73, 0.12, 37.52], [-3.59, 0.12, 37.5], [-5.57, 4.39, 37.38], [-3.68, 1.54, 35.49], [-9.78, 3.03, 35.27], [-5.65, 2.99, 35.33], [-7.63, 1.55, 35.32], [-5.77, 4.09, 33.13], [-11.87, 5.46, 33.65], [-7.68, 5.42, 33.76], [-9.66, 4.3, 32.95]], "largest_force_eV_per_A": 0.022}, "notes_on_the_results": {"warnings": ["The joined cell has rearranged, moving an atom of Se in WSe₂ by 1.9 Å, and another search could end elsewhere.", "Alone, the slab of WSe₂ has rearranged, moving an atom of W by 1.9 Å, much as in the joined cell. Its bare levels are that slab's, and the work is measured against it."]}, "run_times": ["structure search with the learned potential PET-MAD and D3 (208 atoms): 345 s on 16 vCPUs (AMD EPYC).", "r²SCAN+rVV10 potentials and edges of a bulk crystal in our DFT code, 2 runs (4 to 6 atoms): 4 to 6 s each on 16 vCPUs (AMD EPYC).", "HSE06 band edges of a bulk crystal in our DFT code, 2 runs (4 to 6 atoms): 7 to 15 s each on 16 vCPUs (AMD EPYC).", "r²SCAN+rVV10 relaxation of a slab in our DFT code, 3 runs (88 to 208 atoms): 139 to 978 s each on 16 vCPUs (AMD EPYC).", "r²SCAN+rVV10 single point of a slab in our DFT code, 3 runs (88 to 208 atoms): 87 to 558 s each on 16 vCPUs (AMD EPYC)."]}